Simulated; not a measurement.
{"material": "R-3m SmSI(0001) on P4₂/mnm TiO₂(101)", "family": "junctions of semiconductors and insulators", "design": {"substrate": "TiO2", "film": "SmSI", "fit": 1}, "method": "One abrupt interface between two stoichiometric slabs in vacuum, at 0 K, with the film strained to the substrate. Indices are on the axes of each space group's standard setting. Each crystal was relaxed beforehand in r²SCAN+rVV10 in VASP. The learned potential PET-MAD ranked its faces and endings, and with D3 chose the arrangement, and but for magnetic metals and some other magnets set the film's thinning and inner displacements and each slab's far face, which DFT holds as they are. r²SCAN+rVV10 in our DFT code (PAW, 480 eV, dipole correction) relaxed up to 6 Å on each side of the interface, and the same atoms of each slab alone, for up to three pairs of endings. The values are those of the pair with the highest work of separation less the cost of its two cuts, which is the potential's less what the bare slabs gain in DFT. Band edges are those of the unstrained bulk crystals in HSE06, plus any spin–orbit shift from r²SCAN in VASP, lined up by the atoms' potentials in each slab's middle, and followed to the interface along any field there.", "check_against_measurements": {"summary": "The valence offsets were compared with published measurements on 103 pairs, whatever face was measured, and the conduction offsets on 40, many of them derived from measured gaps. They were 0.91 and 0.93 eV off (root mean square). Half of the valence offsets were within 0.38 eV, but 19 missed by over 1 eV, and the worst by 3.9 eV. Sorted afterwards, those with a face that is said to be made neutral by a partly filled plane, or with a warning of a field, did no better than predicting no change, and those with a gap of over 6 eV were about 1.2 eV off. The work and the dipole are unchecked. About a fifth of the library was added after this comparison: most of its magnets, ordered alloys and semimetals, every crystal of over 24 atoms, and those with Pr, Nd or a noble gas.", "properties": {"valence offset": {"bar": "missed, with a mean error in a change of 0.92 eV, against a bar of 0.35 and 1.76 for predicting no change", "least_change_taken_as_resolved": "0.95 eV"}, "conduction offset": {"bar": "missed, with a mean error in a change of 0.70 eV, against a bar of 0.35 and 1.42 for predicting no change", "least_change_taken_as_resolved": "0.95 eV"}}}, "known_limit": "Where our DFT code holds a lanthanide's 4f shell in the core, it uses pslibrary's PAW files with an added f projector. That projector was set by agreement with VASP, so a repeat in VASP isn't wholly independent.", "warnings": ["The 4f electrons of Sm are held in the core, as for a trivalent atom, by pslibrary's PAW files with an added f projector that was set by agreement with VASP.", "Nothing tests how far the two crystals would react in time, or whether this interface could be grown. Other faces, endings or oxygen contents can give very different values."], "substrate": {"formula": "TiO2", "space_group": "P4_2/mnm", "lattice_lengths_A": [4.587, 4.587, 2.957], "face": "(101)", "cells_in_the_ending": 1, "outer_planes_before_relaxing": "O₂, Ti₂ at 0.8 Å, O₂ at 1.5 Å, O₂ at 2.5 Å", "on_the_relaxed_bare_face": "each element's outermost atom lies at a depth of 0.0 Å for O and 0.8 Å for Ti", "hse06_gap_eV": 3.37, "r2scan_rvv10_gap_without_spin_orbit_coupling_eV": 2.21, "spin_orbit_coupling_included": false, "bare_ionisation_energy_eV": 7.53, "bare_electron_affinity_eV": 4.16}, "film": {"formula": "SmSI", "space_group": "R-3m", "lattice_lengths_A": [4.557, 4.557, 32.732], "face": "(0001)", "cells_in_the_ending": 1, "outer_planes_before_relaxing": "I, Sm at 2.0 Å, S at 2.8 Å", "on_the_relaxed_bare_face": "each element's outermost atom lies at a depth of 0.0 Å for I, 2.0 Å for Sm and 2.7 Å for S", "note": "The lattice lengths are the unstrained crystal's, and the bare levels the strained film's.", "hse06_gap_eV": 3.18, "r2scan_rvv10_gap_without_spin_orbit_coupling_eV": 2.68, "spin_orbit_coupling_included": true, "bare_ionisation_energy_eV": 6.65, "bare_electron_affinity_eV": 3.48}, "fit": "4 cells of SmSI(0001) on 3 of TiO₂(101), with [1-210] along [010], in 75.1 Å² and 192 atoms; the film is strained by +3.7% and +0.7% in the plane and −1.5% along its normal", "values": {"valence_offset_eV": 0.77, "conduction_offset_eV": 0.57, "work_of_separation_J_per_m2": 0.21, "shortest_distance_across_A": 3.25, "interface_dipole_eV": -0.11, "alignment": "staggered (type II), with the lower conduction edge in TiO₂ and the higher valence edge in SmSI"}, "standard_errors": {}, "definitions": {"valence_offset_eV": "The film's valence edge less the substrate's.", "conduction_offset_eV": "The film's conduction edge less the substrate's.", "work_of_separation_J_per_m2": "The energy to part the interface into two relaxed slabs, with the film still strained.", "shortest_distance_across_A": "The shortest distance between an atom of the substrate and one of the film.", "interface_dipole_eV": "How far joining raises the film's levels against the substrate's, from where a common vacuum level puts them."}, "search": ["the learned potential PET-MAD, with D3's dispersion, relaxed 32 placings, and has a work of separation of 0.22 J/m² for this one", "TiO₂ ends, before relaxing and in one cell of its face, in O₂, Ti₂ at 0.8 Å, O₂ at 1.5 Å, O₂ at 2.5 Å", "SmSI ends, before relaxing and in one cell of its face, in I, Sm at 2.0 Å, S at 2.8 Å", "the potential has no spin, and was given Y in place of Sm"], "other_endings": [], "bonding": "shortest distance across 3.25 Å (I–O, the film's atom first); contacts within 1.17 times their covalent radii and 0.7 Å of both atoms' shortest: none", "structure": {"cell_A": [[4.587, 0.0, 0.0], [0.0, 16.374, 0.0], [0.0, 0.0, 53.76]], "symbols": "O O Ti Ti O O O O Ti Ti O O O O Ti Ti O O O O Ti Ti O O O O Ti Ti O O O O Ti Ti O O O O Ti Ti O O O O Ti Ti O O O O Ti Ti O O O O Ti Ti O O O O Ti Ti O O O O Ti Ti O O O O Ti Ti O O O O Ti Ti O O O O Ti Ti O O O O Ti Ti O O O O Ti Ti O O O O Ti Ti O O O O Ti Ti O O O O Ti Ti O O O O Ti Ti O O O O Ti Ti O O O O Ti Ti O O O O Ti Ti O O I Sm S S Sm I I Sm S S Sm I I Sm S S Sm I I Sm S S Sm I I Sm S S Sm I I Sm S S Sm I I Sm S S Sm I I Sm S S Sm I", "substrate_atoms": 144, "positions_from_the_learned_potential_A": [[1.33, 4.52, 7.09], [0.96, 1.8, 7.09], [0.23, 0.34, 7.89], [2.07, 3.07, 7.89], [3.2, 1.43, 8.53], [3.68, 4.16, 8.54], [1.37, 2.94, 9.57], [0.92, 0.21, 9.57], [4.48, 4.09, 10.24], [2.4, 1.36, 10.25], [3.21, 5.3, 11.04], [3.67, 2.57, 11.04], [1.4, 1.35, 12.0], [0.89, 4.08, 12.01], [0.0, 2.55, 12.77], [2.29, 5.28, 12.77], [3.19, 3.73, 13.53], [3.69, 1.0, 13.53], [1.4, 5.24, 14.5], [0.9, 2.51, 14.5], [0.0, 0.95, 15.26], [2.29, 3.68, 15.26], [3.19, 2.12, 16.01], [3.69, 4.85, 16.01], [1.4, 3.63, 16.99], [0.9, 0.91, 16.99], [0.0, 4.81, 17.74], [2.29, 2.08, 17.74], [3.19, 0.52, 18.5], [3.69, 3.25, 18.5], [1.4, 2.03, 19.47], [0.9, 4.76, 19.47], [0.0, 3.2, 20.23], [2.29, 0.48, 20.23], [3.18, 4.41, 21.0], [3.7, 1.68, 21.0], [1.38, 0.46, 21.97], [0.91, 3.19, 21.97], [0.1, 1.68, 22.76], [2.19, 4.4, 22.76], [3.21, 2.81, 23.44], [3.67, 0.08, 23.43], [1.39, 4.33, 24.47], [0.9, 1.59, 24.48], [4.37, 16.33, 25.09], [2.52, 2.68, 25.13], [3.25, 1.22, 25.92], [3.63, 3.96, 25.92], [1.33, 9.98, 7.09], [0.96, 7.25, 7.09], [0.23, 5.8, 7.89], [2.07, 8.53, 7.89], [3.2, 6.89, 8.53], [3.68, 9.62, 8.54], [1.37, 8.4, 9.57], [0.92, 5.67, 9.57], [4.48, 9.55, 10.24], [2.4, 6.82, 10.25], [3.21, 10.76, 11.04], [3.67, 8.03, 11.04], [1.4, 6.81, 12.0], [0.89, 9.53, 12.01], [0.0, 8.01, 12.77], [2.29, 10.74, 12.77], [3.19, 9.19, 13.53], [3.69, 6.46, 13.53], [1.4, 10.69, 14.5], [0.9, 7.97, 14.5], [0.0, 6.41, 15.26], [2.29, 9.14, 15.26], [3.19, 7.58, 16.01], [3.69, 10.31, 16.01], [1.4, 9.09, 16.99], [0.9, 6.36, 16.99], [0.0, 10.27, 17.74], [2.29, 7.54, 17.74], [3.19, 5.98, 18.5], [3.69, 8.71, 18.5], [1.4, 7.49, 19.47], [0.9, 10.22, 19.47], [0.0, 8.66, 20.23], [2.29, 5.93, 20.23], [3.18, 9.87, 21.0], [3.7, 7.14, 21.0], [1.38, 5.92, 21.97], [0.91, 8.65, 21.97], [0.11, 7.13, 22.75], [2.19, 9.86, 22.76], [3.21, 8.27, 23.43], [3.67, 5.53, 23.42], [1.39, 9.78, 24.47], [0.9, 7.05, 24.47], [4.36, 5.4, 25.1], [2.52, 8.14, 25.09], [3.24, 6.68, 25.89], [3.63, 9.41, 25.92], [1.33, 15.44, 7.09], [0.96, 12.71, 7.09], [0.23, 11.26, 7.89], [2.07, 13.99, 7.89], [3.2, 12.35, 8.53], [3.68, 15.08, 8.54], [1.37, 13.86, 9.57], [0.92, 11.13, 9.57], [4.48, 15.01, 10.24], [2.4, 12.28, 10.25], [3.21, 16.21, 11.04], [3.67, 13.48, 11.04], [1.4, 12.26, 12.0], [0.89, 14.99, 12.01], [0.0, 13.47, 12.77], [2.29, 16.2, 12.77], [3.19, 14.64, 13.53], [3.69, 11.91, 13.53], [1.4, 16.15, 14.5], [0.9, 13.42, 14.5], [0.0, 11.87, 15.26], [2.29, 14.6, 15.26], [3.19, 13.04, 16.01], [3.69, 15.77, 16.01], [1.4, 14.55, 16.99], [0.9, 11.82, 16.99], [0.0, 15.72, 17.74], [2.29, 12.99, 17.74], [3.19, 11.44, 18.5], [3.69, 14.17, 18.5], [1.4, 12.95, 19.47], [0.9, 15.68, 19.47], [0.0, 14.12, 20.23], [2.29, 11.39, 20.23], [3.18, 15.33, 21.0], [3.7, 12.6, 21.0], [1.38, 11.38, 21.97], [0.91, 14.11, 21.97], [0.1, 12.58, 22.76], [2.19, 15.32, 22.75], [3.21, 13.72, 23.43], [3.67, 10.99, 23.45], [1.4, 15.24, 24.47], [0.9, 12.52, 24.47], [4.36, 10.87, 25.13], [2.52, 13.59, 25.1], [3.25, 12.14, 25.92], [3.64, 14.86, 25.89], [3.43, 10.66, 46.67], [1.14, 11.99, 44.77], [3.43, 13.38, 44.1], [1.14, 11.94, 42.09], [3.43, 13.33, 41.37], [1.14, 14.67, 39.4], [1.14, 12.0, 36.09], [3.43, 13.34, 34.12], [1.14, 14.72, 33.4], [3.42, 13.28, 31.38], [3.42, 10.58, 30.71], [1.1, 11.88, 28.76], [1.13, 6.56, 46.67], [3.43, 7.9, 44.77], [1.14, 9.29, 44.1], [3.43, 7.85, 42.09], [1.13, 9.24, 41.37], [3.43, 10.58, 39.4], [3.43, 7.9, 36.09], [1.14, 9.24, 34.12], [3.43, 10.63, 33.4], [1.13, 9.21, 31.39], [1.14, 6.5, 30.73], [3.42, 7.85, 28.9], [3.43, 2.47, 46.67], [1.14, 3.8, 44.77], [3.43, 5.19, 44.1], [1.14, 3.75, 42.09], [3.43, 5.14, 41.37], [1.14, 6.48, 39.4], [1.14, 3.81, 36.09], [3.43, 5.15, 34.12], [1.14, 6.54, 33.4], [3.44, 5.09, 31.38], [3.44, 2.39, 30.7], [1.16, 3.69, 28.76], [1.13, 14.75, 46.67], [3.43, 16.08, 44.77], [1.14, 1.1, 44.1], [3.43, 16.04, 42.09], [1.13, 1.05, 41.37], [3.43, 2.39, 39.4], [3.43, 16.09, 36.09], [1.14, 1.06, 34.12], [3.43, 2.44, 33.4], [1.14, 1.02, 31.39], [1.13, 14.69, 30.73], [3.43, 16.03, 28.9]], "relaxed_positions_A": [[1.33, 4.52, 7.09], [0.96, 1.8, 7.09], [0.23, 0.34, 7.89], [2.07, 3.07, 7.89], [3.2, 1.43, 8.53], [3.68, 4.16, 8.54], [1.37, 2.94, 9.57], [0.92, 0.21, 9.57], [4.48, 4.09, 10.24], [2.4, 1.36, 10.25], [3.21, 5.3, 11.04], [3.67, 2.57, 11.04], [1.4, 1.35, 12.0], [0.89, 4.08, 12.01], [0.0, 2.55, 12.77], [2.29, 5.28, 12.77], [3.19, 3.73, 13.53], [3.69, 1.0, 13.53], [1.4, 5.24, 14.5], [0.9, 2.51, 14.5], [0.0, 0.95, 15.26], [2.29, 3.68, 15.26], [3.19, 2.12, 16.01], [3.69, 4.85, 16.01], [1.4, 3.63, 16.99], [0.9, 0.91, 16.99], [0.0, 4.81, 17.74], [2.29, 2.08, 17.74], [3.19, 0.52, 18.5], [3.69, 3.25, 18.5], [1.4, 2.03, 19.47], [0.9, 4.76, 19.47], [0.0, 3.2, 20.23], [2.29, 0.48, 20.23], [3.18, 4.4, 21.0], [3.7, 1.67, 21.0], [1.39, 0.45, 21.96], [0.91, 3.18, 21.96], [0.09, 1.66, 22.75], [2.21, 4.38, 22.75], [3.2, 2.79, 23.44], [3.68, 0.06, 23.43], [1.39, 4.33, 24.46], [0.9, 1.6, 24.46], [4.38, 16.3, 25.1], [2.5, 2.65, 25.13], [3.27, 1.22, 25.9], [3.61, 3.95, 25.9], [1.33, 9.98, 7.09], [0.96, 7.25, 7.09], [0.23, 5.8, 7.89], [2.07, 8.53, 7.89], [3.2, 6.89, 8.53], [3.68, 9.62, 8.54], [1.37, 8.4, 9.57], [0.92, 5.67, 9.57], [4.48, 9.55, 10.24], [2.4, 6.82, 10.25], [3.21, 10.76, 11.04], [3.67, 8.03, 11.04], [1.4, 6.81, 12.0], [0.89, 9.53, 12.01], [0.0, 8.01, 12.77], [2.29, 10.74, 12.77], [3.19, 9.19, 13.53], [3.69, 6.46, 13.53], [1.4, 10.69, 14.5], [0.9, 7.97, 14.5], [0.0, 6.41, 15.26], [2.29, 9.14, 15.26], [3.19, 7.58, 16.01], [3.69, 10.31, 16.01], [1.4, 9.09, 16.99], [0.9, 6.36, 16.99], [0.0, 10.27, 17.74], [2.29, 7.54, 17.74], [3.19, 5.98, 18.5], [3.69, 8.71, 18.5], [1.4, 7.49, 19.47], [0.9, 10.22, 19.47], [0.0, 8.66, 20.23], [2.29, 5.93, 20.23], [3.18, 9.86, 21.0], [3.7, 7.13, 21.0], [1.39, 5.91, 21.96], [0.91, 8.64, 21.96], [0.1, 7.11, 22.74], [2.2, 9.85, 22.75], [3.2, 8.25, 23.43], [3.68, 5.51, 23.43], [1.39, 9.78, 24.46], [0.9, 7.06, 24.46], [4.38, 5.37, 25.11], [2.5, 8.11, 25.1], [3.26, 6.67, 25.88], [3.61, 9.41, 25.9], [1.33, 15.44, 7.09], [0.96, 12.71, 7.09], [0.23, 11.26, 7.89], [2.07, 13.99, 7.89], [3.2, 12.35, 8.53], [3.68, 15.08, 8.54], [1.37, 13.86, 9.57], [0.92, 11.13, 9.57], [4.48, 15.01, 10.24], [2.4, 12.28, 10.25], [3.21, 16.21, 11.04], [3.67, 13.48, 11.04], [1.4, 12.26, 12.0], [0.89, 14.99, 12.01], [0.0, 13.47, 12.77], [2.29, 16.2, 12.77], [3.19, 14.64, 13.53], [3.69, 11.91, 13.53], [1.4, 16.15, 14.5], [0.9, 13.42, 14.5], [0.0, 11.87, 15.26], [2.29, 14.6, 15.26], [3.19, 13.04, 16.01], [3.69, 15.77, 16.01], [1.4, 14.55, 16.99], [0.9, 11.82, 16.99], [0.0, 15.72, 17.74], [2.29, 12.99, 17.74], [3.19, 11.44, 18.5], [3.69, 14.17, 18.5], [1.4, 12.95, 19.47], [0.9, 15.68, 19.47], [0.0, 14.12, 20.23], [2.29, 11.39, 20.23], [3.18, 15.31, 21.0], [3.7, 12.58, 21.0], [1.39, 11.37, 21.96], [0.9, 14.1, 21.96], [0.09, 12.57, 22.75], [2.2, 15.3, 22.74], [3.2, 13.7, 23.43], [3.68, 10.97, 23.44], [1.39, 15.25, 24.46], [0.9, 12.52, 24.46], [4.38, 10.84, 25.13], [2.5, 13.56, 25.11], [3.27, 12.14, 25.9], [3.62, 14.86, 25.88], [3.43, 10.65, 46.81], [1.13, 11.98, 44.91], [3.43, 13.38, 44.24], [1.13, 11.94, 42.22], [3.43, 13.32, 41.51], [1.13, 14.67, 39.54], [1.13, 11.99, 36.23], [3.43, 13.33, 34.26], [1.13, 14.72, 33.54], [3.42, 13.27, 31.47], [3.42, 10.58, 30.76], [1.11, 11.9, 28.75], [1.13, 6.56, 46.81], [3.43, 7.89, 44.91], [1.13, 9.28, 44.24], [3.43, 7.84, 42.22], [1.13, 9.23, 41.51], [3.43, 10.57, 39.54], [3.43, 7.9, 36.23], [1.14, 9.24, 34.26], [3.43, 10.63, 33.54], [1.13, 9.2, 31.48], [1.14, 6.5, 30.78], [3.43, 7.85, 28.9], [3.43, 2.47, 46.81], [1.13, 3.8, 44.91], [3.43, 5.19, 44.24], [1.13, 3.75, 42.22], [3.43, 5.14, 41.51], [1.13, 6.48, 39.54], [1.13, 3.8, 36.23], [3.43, 5.14, 34.26], [1.13, 6.53, 33.54], [3.44, 5.09, 31.47], [3.43, 2.39, 30.76], [1.16, 3.71, 28.75], [1.13, 14.75, 46.81], [3.43, 16.08, 44.91], [1.13, 1.09, 44.24], [3.43, 16.03, 42.22], [1.13, 1.04, 41.51], [3.43, 2.38, 39.54], [3.43, 16.08, 36.23], [1.14, 1.05, 34.26], [3.43, 2.44, 33.54], [1.14, 1.01, 31.48], [1.12, 14.68, 30.78], [3.42, 16.04, 28.9]], "largest_force_eV_per_A": 0.041}, "run_times": ["structure search with the learned potential PET-MAD and D3 (192 atoms): 410 s on 16 vCPUs (AMD EPYC).", "r²SCAN+rVV10 potentials and edges of a bulk crystal in our DFT code, 2 runs (6 atoms): 4 to 8 s each on 16 vCPUs (AMD EPYC).", "HSE06 band edges of a bulk crystal in our DFT code (6 atoms): 6 s on 16 vCPUs (AMD EPYC).", "HSE06 band edges of a bulk crystal in our DFT code (6 atoms): 45 s on 16 vCPUs (AMD EPYC).", "r²SCAN+rVV10 relaxation of a slab in our DFT code, 3 runs (48 to 192 atoms): 66 to 606 s each on 16 vCPUs (AMD EPYC).", "r²SCAN+rVV10 single point of a slab in our DFT code, 3 runs (48 to 192 atoms): 61 to 473 s each on 16 vCPUs (AMD EPYC, Intel Xeon)."]}